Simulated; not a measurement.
{"property": "local vibrational modes of a defect", "host": "monoclinic ZrO₂", "formula": "ZrO2", "defect": "Al on a site of Zr paired with N on a site of O", "symbol": "Al_Zr–N_O", "charge": "+2", "space_group_of_the_host": "P2_1/c", "series": ["Local modes of N on a site of O paired with another defect, in monoclinic ZrO₂", "Local modes of Al_Zr–N_O in monoclinic ZrO₂, by charge", "Local modes of Al_Zr–N_O(+2) across hosts"], "method": "Every value is calculated by DFT, and not measured, in the plane-wave PAW program VASP 6.6.1, and is in the meta-GGA r²SCAN unless it's under another method's name. The cell has 72 sites, on the lattice of r²SCAN in our DFT code, with one mean-value k-point, a cutoff of 500 eV and the PAW files Al, N_GW_new, O_GW_new and Zr_sv_GW. Its charge has a uniform background, and its forces no correction for that. Each run began with a rough one in PBEsol, from neutral atoms, whose mismatch in charge can set off a BRMIX warning there. The form and spin that it starts from were the lowest at this charge in HSE06, in a search of many sites, shapes and spins in our DFT code, on an earlier build, in which this charge is stable for some Fermi levels. That leaves out states whose carrier spreads into the host's bands. Such a search misses a lower form in about 4% of cases. r²SCAN relaxed that start, and moved each light atom (N#2 and Al#1) by ±0.02 Å along three axes. The other force constants began as the perfect supercell's in r²SCAN, with guessed springs for new bonds. Those that a local mode needs were then calculated, by further moves along it, until at least 95% of it lay along calculated moves. That analysis is by our own code. To compare methods, the screened hybrid HSE06 and the GGAs PBEsol and RPBE were each set to relax the defect in that cell, and to move it there along the highest of those modes, up to three (only the highest of a degenerate set), allowing for a small change in their shape. All keep that one lattice. Each method's own would change its values. There is no dispersion term, spin–orbit coupling, temperature or zero-point expansion of the lattice.", "lab_check": "For modes of heavier atoms, r²SCAN passed a check against 45 measured lines in semiconductors, with none in an oxide. It found no mode for one. Its harmonic values of the rest were 2.0% off on average and 9% at worst, and its changes between defects in one host were 8% off, with the right sign in 269 of the 270 that were over 3%. HSE06 was about 2% off, and PBEsol and RPBE 3 to 4% too low. Over both H and heavier atoms, 45 isotope shifts were 4.6% off. Most of the measured lines were read in abstracts, reviews and tables, and no mode in a gap of the host's bands was among them.", "known_error": "In 95 defects in oxides, nitrides and other crystals with wide gaps, a cell of about twice this size changed local modes by 0.5% on average and 2.6% at most, but for one that relaxed otherwise. A 2×2×2 k-mesh changed those of about 120 defects by 0.2% on average and 3% at most. Harder PAW files at 950 eV changed 115 defects' modes by 0.5% on average and 7% at most. Moving every atom changed three defects' by at most 0.2%. A mode near a band's edge can count as local in one cell and not in another, and one can be missed if it's weakly localised, above all in a gap, or if it lies mostly on a displaced neighbour. Under 1,000 cm⁻¹ HSE06's values, which come from its forces, are now and then rough. ", "definitions": "A local mode here lies outside the perfect crystal's phonon bands (over 1% above their top, or in a gap and 2.5% clear of them), and has at least 30% of its kinetic energy on the light atoms and their neighbours. The defect's other atoms may have modes of their own, which are given apart, and only where they were calculated and lie over 2% above the bands. The point group is that of the atoms within about 3 Å of the defect, to 0.05 Å. Modes that it makes degenerate are given as one, at their mean, since the cell's shape and its k-points can split them, and can lower the point group too. Wavenumbers are harmonic unless they're called anharmonic, and are for each element's commonest isotope. Whether a mode shows in infrared absorption or Raman scattering isn't calculated. A light atom's force constants and own wavenumbers are with every other atom held, along its three principal axes, and aren't lines of a spectrum. Its quartiles are those of the wavenumbers among which its kinetic energy along that axis is shared once all atoms move. Inside the host's bands these are rough, since they rest mostly on the perfect crystal's force constants, and are no sharp lines. A small v is a vacancy.", "structure_in_r²SCAN": {"shape": "One Al lies 0.73 Å from a 7-fold site of Zr, with 4 O at 1.83 to 1.91 Å and 1 N at 1.89 Å. One N lies between the sites, with 2 O at 1.42 to 1.46 Å, 1 Al at 1.89 Å and 1 Zr at 2.47 Å. A 3-fold site of O is empty, 2.63 Å from the Al and 1.51 Å from the N. Those two atoms are 1.89 Å apart.", "point_group": "C1", "atoms_Å": {"Al#1": "0.000 0.000 0.000", "N#2": "-1.789 -0.430 -0.447", "O#3": "-2.099 -1.473 0.466", "O#4": "-1.658 -1.018 -1.774", "O#5": "0.056 1.310 1.275", "O#6": "0.880 -1.225 -1.089", "O#7": "0.420 1.355 -1.262", "O#8": "0.418 -1.158 1.460", "Zr#9": "-3.245 0.210 -2.334"}, "largest_force_left_eV/Å": 0.005}, "electrons_in_r²SCAN": {"net_spin_μB": 0, "least_gap_within_one_spin_at_the_k_point_eV": 3.52, "energies_of_other_net_spins_above_it_unrelaxed_eV": {"2 μB": 3.77}}, "top_of_the_host's_phonon_bands_in_r²SCAN": "806 cm⁻¹, from the force constants of a perfect cell of 144 sites. Those lack the long-range field of the longest longitudinal optical waves, which may lie higher, or in a gap. Without that field a gap among the optical bands can also close, and a mode in it then isn't listed.", "local_modes": [{"r²SCAN_wavenumber_cm⁻¹": 985, "degeneracy": 1, "lies": "22% above the host's phonon bands", "shares_of_its_kinetic_energy": {"N#2": 0.56, "O#3": 0.28, "O#4": 0.13, "Al#1": 0.02}, "moves_for_a_longest_of_1": {"Al#1": "-0.14 -0.01 -0.04", "N#2": "0.48 0.87 0.11", "O#3": "-0.29 -0.54 0.24", "O#4": "0.05 -0.31 -0.33"}, "changes_of_bonds_with_those_moves": {"N#2–O#3": 1.29, "N#2–O#4": 0.84, "Al#1–N#2": -0.82, "N#2–Zr#9": 0.14}, "isotopes_in_r²SCAN": [{"change": "¹⁵N in place of ¹⁴N at N#2", "wavenumber_cm⁻¹": 967, "shift_cm⁻¹": -18.3}, {"change": "¹⁸O in place of ¹⁶O at O#3", "wavenumber_cm⁻¹": 971, "shift_cm⁻¹": -14.5}], "by_method_cm⁻¹": {"r²SCAN": 985, "HSE06": 1040, "PBEsol": 977, "RPBE": 956}, "methods'_range_as_%_of_their_mean": 8.5}], "light_atoms_in_r²SCAN": [{"atom": "N#2", "neighbours_Å": {"O#3": 1.421, "O#4": 1.458, "Al#1": 1.893, "Zr#9": 2.468}, "principal_axes": [{"axis": "-0.60 -0.78 -0.18", "force_constant_eV/Å²": 33.7, "own_wavenumber_cm⁻¹": 809, "quartiles_cm⁻¹": [560, 990, 990]}, {"axis": "0.46 -0.52 0.72", "force_constant_eV/Å²": 18.8, "own_wavenumber_cm⁻¹": 603, "quartiles_cm⁻¹": [330, 630, 770]}, {"axis": "-0.66 0.35 0.67", "force_constant_eV/Å²": 15.2, "own_wavenumber_cm⁻¹": 543, "quartiles_cm⁻¹": [320, 530, 670]}]}, {"atom": "Al#1", "neighbours_Å": {"O#5": 1.829, "O#6": 1.86, "N#2": 1.893, "O#7": 1.899, "O#8": 1.91}, "principal_axes": [{"axis": "-0.49 -0.67 -0.56", "force_constant_eV/Å²": 26.4, "own_wavenumber_cm⁻¹": 516, "quartiles_cm⁻¹": [370, 450, 630]}, {"axis": "-0.86 0.29 0.41", "force_constant_eV/Å²": 20.6, "own_wavenumber_cm⁻¹": 456, "quartiles_cm⁻¹": [270, 410, 560]}, {"axis": "0.11 -0.68 0.72", "force_constant_eV/Å²": 16.5, "own_wavenumber_cm⁻¹": 408, "quartiles_cm⁻¹": [320, 410, 450]}]}], "bonds_by_method_Å": {"mean from N#2 to O#3 and O#4": {"r²SCAN": 1.439, "HSE06": 1.418, "PBEsol": 1.43, "RPBE": 1.45}, "mean from Al#1 to O#5, O#6 and O#7": {"r²SCAN": 1.863, "HSE06": 1.867, "PBEsol": 1.874, "RPBE": 1.871}}, "host_crystal": {"primitive_cell_Å": ["5.1534 0.0000 -0.0098", "0.0000 5.2249 0.0000", "-0.8617 0.0000 5.2606"], "supercell_matrices": {"72 sites": [[-1, 1, 1], [-1, -1, 1], [1, 0, 2]]}}, "run_times": ["r²SCAN relaxation, force constants and local modes, in VASP, in the small cell (72 atoms): 4,577 s on 16 vCPUs (AMD EPYC).", "HSE06 relaxation and displacements, in VASP, in the small cell (72 atoms): 3,257 s on 32 vCPUs (AMD EPYC).", "PBEsol relaxation and displacements, in VASP, in the small cell (72 atoms): 534 s on 16 vCPUs (AMD EPYC).", "RPBE relaxation and displacements, in VASP, in the small cell (72 atoms): 594 s on 16 vCPUs (Intel Xeon).", "r²SCAN single point at another spin, in VASP, in the small cell (72 atoms): 267 s on 16 vCPUs (AMD EPYC)."]}